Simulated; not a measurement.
{"formula": "Ba6Sr8Ni", "space_group": "R-3", "property": "magnetic ground state among collinear orders", "method": {"name": "r²SCAN", "program": "dft", "known_error": "On metals of V to Ni other than oxides and halides in our tests, it told rightly whether a magnet has a net moment or is an antiferromagnet in 82 of 96, made strong magnets' net moments 14% too large on average, and gave moments to 13 of 22 that have no magnetic order. Its competing phases and elements may have used any of our builds. Put on one zero, their energies agreed within 0.13 meV per atom in nine of ten, but about one magnetic run in fifty ended in another state."}, "notes": ["The moments are spins alone, and a site's is that within a sphere whose radius is about 0.4 of its atom's shortest bond.", "A label such as Sr1 counts that element's sites, in the structure's order.", "Plain r²SCAN's moments in the antiferromagnetic metals that we tested were about right where the measured ones are large, but 1 to 2 μB too high where those are about 2 μB or less. Plain r²SCAN also gives moments, small or large, to many metals that have no magnetic order."], "caution": "Some of these results are doubtful; see the notes after them.", "structure": {"cell": {"a": 11.739, "c": 21.554}, "sites": [["Ba", "18f", 0.048, 0.2404, 0.416], ["Sr", "6c", 0, 0, 0.247], ["Sr", "18f", 0.0508, 0.2285, 0.9198], ["Ni", "3a", 0, 0, 0]], "relaxed_in": "r²SCAN", "starting_structure": "a guess, made by putting other elements into another crystal's structure, and relaxing or resizing it with learned potentials"}, "values": {"magnetic_order": "antiferromagnetic", "kind_of_order_is_decided_in_this_method": true, "net_moment_μB_per_formula_unit": 0.0, "site_moments_μB": {"Sr1": [0.09, -0.09], "Ni": [0.29, -0.29]}}, "ground_state": {"method": "r²SCAN", "program": "dft", "energy_above_hull_meV_per_atom": 17}, "notes_on_the_results": {"notes": ["By their coarse meshes of k-points, the list's energies can be several meV off.", "Spins are opposed in all of the Ni–Ni pairs at 9.88 Å and in none at 11.74 Å. The spins form alternating (001) layers, 7.2 Å apart.", "This is the lowest state found from five collinear starts. The list's distances and energies, per Ni, are from rougher runs with fewer k-points, on the structure relaxed from parallel spins. With the two compared states relaxed and with the full k-points, this state lies 129 meV per Ni below parallel spins."]}}